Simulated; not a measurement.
{"series": "Diffusion of Pb along grain boundaries of Mo (bcc)", "what_changes": "the boundary", "about": "These values are gathered from the members' own records, and the series may have further members that aren't given here. A pair of members is compared in the methods that have both. The methods disagree on it if two put it in opposite orders, each by more than any stated margin, and it's otherwise too close to tell if one is within that margin. Signs are counted likewise. A percentage is null where the mean size is within the margin. Agreement between methods doesn't show that they're right.", "quantities": [{"quantity": "activation energy in the easiest direction, in eV", "methods_and_checks": ["r²SCAN forms and saddles in the DFT code, from a learned potential's search, with the other methods as single points on those structures, scaled to their own lattices. They're at 0 K, with one defect in a small periodic cell. Each activation energy counts from the lowest state in its own cell, so a boundary that binds the mover can have a higher one than the crystal and still carry more. H, B, C, N and O were made to travel only as interstitials. This sort missed its lab check, of activation energies in metals. Differences between guests in one metal were off by 0.41 eV, or 148% of their measured size. Differences between metals' self-diffusion were off by 0.50 eV, or 54% of their measured size. Most guests' measurements are of the triple product, which includes segregation, and were compared with the route's top over the guest in the perfect crystal. The median of three of our higher-energy boundaries stood for a polycrystal. Each was taken in its easiest direction, though a real polycrystal needs the harder ones too."], "members": [{"member": "Σ3 (112)[1-10] symmetric tilt boundary", "r²SCAN": 3.62, "PBEsol": 3.49, "RPBE": 3.25}, {"member": "Σ5 (310)[001] symmetric tilt boundary", "note": "For Pb as an interstitial, or on a site beside an interstitial Mo atom, at the boundary: at its highest point along [001] the two sides have sheared by 0.5 Å, which one defect couldn't do to a wide boundary, so that barrier may depend on the cell's width. For Pb as an interstitial, or on a site beside an interstitial Mo atom, at the boundary: its highest hop along [001] moves 6 atoms at once, by 16.2 Å in all, in a cell only 9.3 Å wide, so its barrier may depend on that width.", "r²SCAN": 3.07, "PBEsol": 2.91, "RPBE": 2.85}, {"member": "Σ3 (111)[1-10] symmetric tilt boundary", "note": "For Pb in place of Mo, with one Mo vacancy, at the boundary: its highest hop along [1-10] moves 5 atoms at once, by 7.2 Å in all, in a cell only 8.9 Å wide, so its barrier may depend on that width. ", "r²SCAN": 2.29, "PBEsol": 2.09, "RPBE": 2.08}, {"member": "Σ9 (114)[1-10] symmetric tilt boundary", "note": "For Pb as an interstitial, or on a site beside an interstitial Mo atom, at the boundary: its highest hop along [1-10] moves 4 atoms at once, by 8.1 Å in all, in a cell only 8.9 Å wide, so its barrier may depend on that width.", "r²SCAN": 3.25, "PBEsol": 3.19, "RPBE": 3.08}], "agreement": {"margin": 0.05, "all methods": {"on_each_member's_sign": {"agree": 4, "disagree": 0}, "on_each_pair's_order": {"agree": 6, "disagree": 0}}, "PBEsol against r²SCAN": {"on_each_member's_sign": {"agree": 4, "disagree": 0}, "on_each_pair's_order": {"agree": 6, "disagree": 0}, "mean_difference": -0.137, "mean_absolute_difference_as_percent_of_the_mean_size": 4.5, "mean_absolute_difference_in_changes_between_members_as_percent_of_their_mean_size": 10.8}, "RPBE against r²SCAN": {"on_each_member's_sign": {"agree": 4, "disagree": 0}, "on_each_pair's_order": {"agree": 6, "disagree": 0}, "mean_difference": -0.242, "mean_absolute_difference_as_percent_of_the_mean_size": 7.9, "mean_absolute_difference_in_changes_between_members_as_percent_of_their_mean_size": 14.6}}}, {"quantity": "segregation energy of the lowest state, in eV (negative where it's bound)", "methods_and_checks": ["r²SCAN forms and saddles in the DFT code, from a learned potential's search, with the other methods as single points on those structures, scaled to their own lattices. They're at 0 K, with one defect in a small periodic cell. Each activation energy counts from the lowest state in its own cell, so a boundary that binds the mover can have a higher one than the crystal and still carry more. H, B, C, N and O were made to travel only as interstitials. This sort missed its lab check, of activation energies in metals. Differences between guests in one metal were off by 0.41 eV, or 148% of their measured size. Differences between metals' self-diffusion were off by 0.50 eV, or 54% of their measured size. Most guests' measurements are of the triple product, which includes segregation, and were compared with the route's top over the guest in the perfect crystal. The median of three of our higher-energy boundaries stood for a polycrystal. Each was taken in its easiest direction, though a real polycrystal needs the harder ones too."], "members": [{"member": "Σ3 (112)[1-10] symmetric tilt boundary", "r²SCAN": -0.4, "PBEsol": -0.37, "RPBE": -0.38}, {"member": "Σ5 (310)[001] symmetric tilt boundary", "note": "For Pb as an interstitial, or on a site beside an interstitial Mo atom, at the boundary: at its highest point along [001] the two sides have sheared by 0.5 Å, which one defect couldn't do to a wide boundary, so that barrier may depend on the cell's width. For Pb as an interstitial, or on a site beside an interstitial Mo atom, at the boundary: its highest hop along [001] moves 6 atoms at once, by 16.2 Å in all, in a cell only 9.3 Å wide, so its barrier may depend on that width.", "r²SCAN": -1.07, "PBEsol": -1.06, "RPBE": -1.07}, {"member": "Σ3 (111)[1-10] symmetric tilt boundary", "note": "For Pb in place of Mo, with one Mo vacancy, at the boundary: its highest hop along [1-10] moves 5 atoms at once, by 7.2 Å in all, in a cell only 8.9 Å wide, so its barrier may depend on that width. ", "r²SCAN": -1.62, "PBEsol": -1.46, "RPBE": -1.51}, {"member": "Σ9 (114)[1-10] symmetric tilt boundary", "note": "For Pb as an interstitial, or on a site beside an interstitial Mo atom, at the boundary: its highest hop along [1-10] moves 4 atoms at once, by 8.1 Å in all, in a cell only 8.9 Å wide, so its barrier may depend on that width.", "r²SCAN": -1.9, "PBEsol": -1.87, "RPBE": -1.88}], "agreement": {"margin": 0.05, "all methods": {"on_each_member's_sign": {"agree": 4, "disagree": 0}, "on_each_pair's_order": {"agree": 6, "disagree": 0}}, "PBEsol against r²SCAN": {"on_each_member's_sign": {"agree": 4, "disagree": 0}, "on_each_pair's_order": {"agree": 6, "disagree": 0}, "mean_difference": 0.0575, "mean_absolute_difference_as_percent_of_the_mean_size": 4.6, "mean_absolute_difference_in_changes_between_members_as_percent_of_their_mean_size": 8.9}, "RPBE against r²SCAN": {"on_each_member's_sign": {"agree": 4, "disagree": 0}, "on_each_pair's_order": {"agree": 6, "disagree": 0}, "mean_difference": 0.0375, "mean_absolute_difference_as_percent_of_the_mean_size": 3.0, "mean_absolute_difference_in_changes_between_members_as_percent_of_their_mean_size": 6.5}}}, {"quantity": "activation energy in the easiest direction less the perfect crystal's, in eV", "methods_and_checks": ["r²SCAN forms and saddles in the DFT code, from a learned potential's search, with the other methods as single points on those structures, scaled to their own lattices. They're at 0 K, with one defect in a small periodic cell. Each activation energy counts from the lowest state in its own cell, so a boundary that binds the mover can have a higher one than the crystal and still carry more. H, B, C, N and O were made to travel only as interstitials. This sort missed its lab check, of activation energies in metals. Differences between guests in one metal were off by 0.41 eV, or 148% of their measured size. Differences between metals' self-diffusion were off by 0.50 eV, or 54% of their measured size. Most guests' measurements are of the triple product, which includes segregation, and were compared with the route's top over the guest in the perfect crystal. The median of three of our higher-energy boundaries stood for a polycrystal. Each was taken in its easiest direction, though a real polycrystal needs the harder ones too."], "members": [{"member": "Σ3 (112)[1-10] symmetric tilt boundary", "r²SCAN": -0.34, "PBEsol": -0.31, "RPBE": -0.28}, {"member": "Σ5 (310)[001] symmetric tilt boundary", "note": "For Pb as an interstitial, or on a site beside an interstitial Mo atom, at the boundary: at its highest point along [001] the two sides have sheared by 0.5 Å, which one defect couldn't do to a wide boundary, so that barrier may depend on the cell's width. For Pb as an interstitial, or on a site beside an interstitial Mo atom, at the boundary: its highest hop along [001] moves 6 atoms at once, by 16.2 Å in all, in a cell only 9.3 Å wide, so its barrier may depend on that width.", "r²SCAN": -0.88, "PBEsol": -0.89, "RPBE": -0.68}, {"member": "Σ3 (111)[1-10] symmetric tilt boundary", "note": "For Pb in place of Mo, with one Mo vacancy, at the boundary: its highest hop along [1-10] moves 5 atoms at once, by 7.2 Å in all, in a cell only 8.9 Å wide, so its barrier may depend on that width. ", "r²SCAN": -1.66, "PBEsol": -1.71, "RPBE": -1.45}, {"member": "Σ9 (114)[1-10] symmetric tilt boundary", "note": "For Pb as an interstitial, or on a site beside an interstitial Mo atom, at the boundary: its highest hop along [1-10] moves 4 atoms at once, by 8.1 Å in all, in a cell only 8.9 Å wide, so its barrier may depend on that width.", "r²SCAN": -0.71, "PBEsol": -0.62, "RPBE": -0.45}], "agreement": {"margin": 0.05, "all methods": {"on_each_member's_sign": {"agree": 4, "disagree": 0}, "on_each_pair's_order": {"agree": 6, "disagree": 0}}, "PBEsol against r²SCAN": {"on_each_member's_sign": {"agree": 4, "disagree": 0}, "on_each_pair's_order": {"agree": 6, "disagree": 0}, "mean_difference": 0.015, "mean_absolute_difference_as_percent_of_the_mean_size": 5.0, "mean_absolute_difference_in_changes_between_members_as_percent_of_their_mean_size": 11.1}, "RPBE against r²SCAN": {"on_each_member's_sign": {"agree": 4, "disagree": 0}, "on_each_pair's_order": {"agree": 6, "disagree": 0}, "mean_difference": 0.182, "mean_absolute_difference_as_percent_of_the_mean_size": 20.3, "mean_absolute_difference_in_changes_between_members_as_percent_of_their_mean_size": 14.8}}}, {"quantity": "activation energy of that mover's dilute flux in the easiest direction less the perfect crystal's, in eV (with the segregation energy counted)", "methods_and_checks": ["r²SCAN forms and saddles in the DFT code, from a learned potential's search, with the other methods as single points on those structures, scaled to their own lattices. They're at 0 K, with one defect in a small periodic cell. Each activation energy counts from the lowest state in its own cell, so a boundary that binds the mover can have a higher one than the crystal and still carry more. H, B, C, N and O were made to travel only as interstitials. This sort missed its lab check, of activation energies in metals. Differences between guests in one metal were off by 0.41 eV, or 148% of their measured size. Differences between metals' self-diffusion were off by 0.50 eV, or 54% of their measured size. Most guests' measurements are of the triple product, which includes segregation, and were compared with the route's top over the guest in the perfect crystal. The median of three of our higher-energy boundaries stood for a polycrystal. Each was taken in its easiest direction, though a real polycrystal needs the harder ones too."], "members": [{"member": "Σ3 (112)[1-10] symmetric tilt boundary", "r²SCAN": -0.74, "PBEsol": -0.68, "RPBE": -0.66}, {"member": "Σ5 (310)[001] symmetric tilt boundary", "note": "For Pb as an interstitial, or on a site beside an interstitial Mo atom, at the boundary: at its highest point along [001] the two sides have sheared by 0.5 Å, which one defect couldn't do to a wide boundary, so that barrier may depend on the cell's width. For Pb as an interstitial, or on a site beside an interstitial Mo atom, at the boundary: its highest hop along [001] moves 6 atoms at once, by 16.2 Å in all, in a cell only 9.3 Å wide, so its barrier may depend on that width.", "r²SCAN": -1.96, "PBEsol": -1.95, "RPBE": -1.75}, {"member": "Σ3 (111)[1-10] symmetric tilt boundary", "note": "For Pb in place of Mo, with one Mo vacancy, at the boundary: its highest hop along [1-10] moves 5 atoms at once, by 7.2 Å in all, in a cell only 8.9 Å wide, so its barrier may depend on that width. ", "r²SCAN": -3.29, "PBEsol": -3.17, "RPBE": -2.95}, {"member": "Σ9 (114)[1-10] symmetric tilt boundary", "note": "For Pb as an interstitial, or on a site beside an interstitial Mo atom, at the boundary: its highest hop along [1-10] moves 4 atoms at once, by 8.1 Å in all, in a cell only 8.9 Å wide, so its barrier may depend on that width.", "r²SCAN": -2.61, "PBEsol": -2.49, "RPBE": -2.32}], "agreement": {"margin": 0.05, "all methods": {"on_each_member's_sign": {"agree": 4, "disagree": 0}, "on_each_pair's_order": {"agree": 6, "disagree": 0}}, "PBEsol against r²SCAN": {"on_each_member's_sign": {"agree": 4, "disagree": 0}, "on_each_pair's_order": {"agree": 6, "disagree": 0}, "mean_difference": 0.0775, "mean_absolute_difference_as_percent_of_the_mean_size": 3.6, "mean_absolute_difference_in_changes_between_members_as_percent_of_their_mean_size": 4.7}, "RPBE against r²SCAN": {"on_each_member's_sign": {"agree": 4, "disagree": 0}, "on_each_pair's_order": {"agree": 6, "disagree": 0}, "mean_difference": 0.23, "mean_absolute_difference_as_percent_of_the_mean_size": 10.7, "mean_absolute_difference_in_changes_between_members_as_percent_of_their_mean_size": 10.4}}}]}